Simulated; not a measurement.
{"film": "amorphous In–Ga–Zn oxide (In:Ga:Zn = 3:1:2)", "defect": "an oxygen vacancy", "series": "Oxygen vacancies in amorphous In–Ga–Zn oxide (In:Ga:Zn = 3:1:2), from site to site", "method": "Plane-wave PAW DFT in our DFT code, at the one k-point (¼, ¼, ¼) and at the film's own fixed lattice. r²SCAN found the structures, with the middle of a smooth cutoff at 330 eV in the searches and then at 540 eV. HSE06, DD-PBE0 and HISS are single points at those structures, at 510 eV. DD-PBE0 has 1/ε∞ = 0.26 of exact exchange, by the film's calculated ε∞, and HISS is a double range-separated hybrid. An even number of electrons was relaxed without spin, and then tested for a lower magnetic state in r²SCAN, but in the hybrids only at saddles with a narrow gap. \"HSE06, relaxed\" is no single point, but has each structure converged again in HSE06. At each charge DFT relaxed starting structures about the site, and for a full shell that stayed there a learned potential proposed more. The lowest form at the site was taken, which needn't be the lowest in the cell. Where hops were searched, it then settled, step by step, into any lower minimum that it reaches with its electrons kept, either over less than 0.2 eV or, if that minimum is no hop away, by a way no higher than its lowest hop. Values are for the settled form unless they say otherwise. A vacancy lies at that O site of the perfect film which is left over when all O are matched to those by the least movement, so it can move while trapped electrons stay on some of the same metals. An ionised one often settles at another site, and its main level then includes that move. Annealing, which wasn't done, would let an ionised one find lower sites and the glass close up further about it, and so raise its levels. A hop moves an O or H by over 1.5 Å to another site, or changes what an H is bonded to. It keeps any trapped electrons at every minimum and saddle on its way, and in r²SCAN has a barrier back of at least 0.15 eV. Its barrier is r²SCAN's highest saddle over the start, with no zero-point energy or correction for images. Where it has several, those within 0.1 eV of that one were tested too, and some lower ones, as where its prefactor is large. Its rate adds the waiting time over any of them that lengthens the wait by a quarter or more in some method. An untested one may still be the slowest. A rate is along that one way, and counts no time in any minimum but the start. A hop's end may fall further. A single hop may be undone, so these aren't the activation energies of diffusion. Climbing-image nudged elastic bands (NEBs) ran towards the likeliest neighbouring minima. A saddle was sought at each hump, and any that converged was relaxed down both sides, until saddles, or NEBs with no hump, joined the two ends, or a few rounds had run. The lowest hops found are given, with each sort of end in turn. Rates are from harmonic transition-state theory with quantum modes and no thermal expansion, times Skodje and Truhlar's tunnelling factor for a parabolic barrier. A prefactor is one saddle's rate divided by exp(−barrier/kT), so it includes the zero-point energy, which the barrier leaves out. Every method's rate has r²SCAN's prefactor, in which any other mode within 15 cm⁻¹ of zero counts as 15. The modes are the whole cell's, at the lower cutoff. Structures and charges are r²SCAN's. In, Ga and Zn count as bonded to O within 2.65, 2.35 and 2.5 Å, and to H within 2.45, 2.2 and 2.25. A bond to O is broken or made if it passes that by 0.15 Å on both sides. Coordinates are in Å from the O, the vacant site, the H or the middle of two H.", "film's_making": "The film is modelled by 7 cubic, periodic and stoichiometric cells of 168 atoms, with no surface and no hydrogen of their own. A learned potential cooled each from a melt, at 10 K/ps from 1,900 to 700 K, at no pressure. 1 more of this film's cells was dropped for beginning to crystallise. r²SCAN relaxed the cells to zero pressure, though a cube keeps a shear stress of about 1 GPa, and aged them: it put a vacancy (neutral, and +2) or a proton at each O, or a hydride beside each metal atom, relaxed, undid that and relaxed again, and kept any form that was over 0.04 eV lower with no O–O or metal–metal bond. A wider search can still find lower ones. A sputtered or ALD film isn't made so, and its structure may differ.", "known_errors": "At 34 sites r²SCAN's search was repeated with twice the effort and another seed. Of their 50 lowest barriers, 37 stayed within 0.05 eV. The rest moved by a median of 24%, and three several-fold, mostly as the defect began in another form. At the full cutoff and with opposite finite differences, 12 hops' r²SCAN prefactors moved by 0.08 of a decade (root mean square; 20%), but the harmonic approximation itself wasn't tested. Converged again in cells eight times as large, in r²SCAN at the lower cutoff, 61 barriers moved by 0.10 eV (root mean square; 12% of their mean), and most where the defect rearranges the film widely. Nine more had saddles whose filled level lay over r²SCAN's conduction edge or within 0.3 eV of it, and at least four of those ionised. Even with their electrons kept at the defect, the nine fell by 25% on average (17% in HSE06 at those structures), and two by over 75%. At the same structures, 31 r²SCAN barriers differed in VASP by 0.05 eV (root mean square; 6%). Against the RPA at the same structures, 36 barriers of defects with H were on average 12% lower in r²SCAN, and 7 to 8% in HSE06 and DD-PBE0, while HISS's scattered by 12%. For 24 of bare vacancies, the root mean square difference was 5% in HSE06 and DD-PBE0, 10% in r²SCAN and 14% in HISS. ", "lab_check": "We found no measured barrier or rate that is known to be this defect's, so these values are unchecked. Models of films' anneals and transistors' drift that were built on like calculations have missed their tests against measurements.", "cell": {"atoms": "In36 Ga12 Zn24 O96", "side_Å": 12.93, "film's_density_g/cm³": 6.19}, "site": "cell 4, site 103 (In3Zn), an O that was chosen at random, apart from its cell's others", "charges": [{"charge": "+2", "start": {"vacant_O_site_in_the_perfect_film": {"its_metals_(and_how_many_O_each_has)": "Zn at 2.02 Å (4 O), In at 2.14 Å (6 O), In at 2.22 Å (6 O), In at 2.26 Å (6 O)", "Bader_charge_e": -1.3, "electron's_potential_energy_over_the_mean_at_O_eV": 0.55}}, "search": "11 relaxations at neighbouring places, 15 NEBs and 17 saddles", "hops": [{"hop": "the vacancy moves", "saddles_on_the_way": 1, "film's_change": {"furthest_move": "O by 1.99 Å", "move_over_0.5_Å": "3 O", "bonds_broken": "1 In–O and 1 Ga–O", "bonds_made": "2 In–O and 1 Zn–O"}, "saddle": {"its_unstable_mode_moves_most": "O", "moving_O's_metals": "Zn at 1.86 Å (4 O), In at 2.02 Å (5 O)", "atoms_within_3.5_Å_of_the_moving_O_xyz": "O 0.00 0.00 0.00; Zn -1.06 -1.37 0.69; In 1.13 0.93 1.39; Ga 2.00 -1.68 -0.87; O 1.61 2.32 -0.43; O 0.41 -2.73 -1.07; O 2.95 -0.26 -0.21; O -2.17 -1.84 -1.02; Zn -1.81 -0.29 -2.44; O 0.23 0.02 3.23; In 0.77 2.02 -2.43; O -2.85 -0.72 1.44; O -0.25 0.36 -3.41; O 2.06 -2.22 1.67", "imaginary_wavenumber_cm⁻¹": 129}, "end": {"metals_about_the_emptied_site": "InGaZn"}, "end_over_the_start_eV": {"r²SCAN": 0.07, "HSE06": 0.07, "DD-PBE0": 0.07, "HISS": 0.04}, "barrier_eV": {"r²SCAN": 0.44, "HSE06": 0.42, "DD-PBE0": 0.43, "HISS": 0.42, "HSE06, relaxed": 0.41}, "barrier's_range_across_methods": {"eV": 0.03, "percent_of_their_mean": 8}, "zero-point_change_eV": -0.02, "rates": {"100 °C": {"prefactor_THz": 7.2, "log10_of_the_rate_per_second": {"r²SCAN": 6.9, "HSE06": 7.2, "DD-PBE0": 7.1, "HISS": 7.2, "HSE06, relaxed": 7.4}, "range_in_decades": 0.5}, "250 °C": {"prefactor_THz": 7.2, "log10_of_the_rate_per_second": {"r²SCAN": 8.6, "HSE06": 8.8, "DD-PBE0": 8.8, "HISS": 8.8, "HSE06, relaxed": 8.9}, "range_in_decades": 0.3}, "400 °C": {"prefactor_THz": 7.2, "log10_of_the_rate_per_second": {"r²SCAN": 9.5, "HSE06": 9.7, "DD-PBE0": 9.7, "HISS": 9.7, "HSE06, relaxed": 9.8}, "range_in_decades": 0.3}}, "notes": ["At the end, relaxing in HSE06 led to another structure, with a move of 0.8 Å, so that has no value."]}, {"hop": "the vacancy moves", "saddles_on_the_way": 2, "at_the_highest": "a rearrangement on the way", "film's_change": {"furthest_move": "O by 2.25 Å", "move_over_0.5_Å": "7 O, 3 Zn and 3 In", "bonds_broken": "3 In–O, 2 Ga–O and 3 Zn–O", "bonds_made": "4 In–O and 3 Zn–O"}, "saddle": {"its_unstable_mode_moves_most": "O", "moving_O's_metals": "Zn at 2.02 Å (4 O), In at 2.11 Å (5 O), In at 2.19 Å (6 O)", "atoms_within_3.5_Å_of_the_moving_O_xyz": "O 0.00 0.00 0.00; Zn 0.78 -1.74 -0.65; In -1.28 0.34 1.64; In -0.53 1.81 -1.11; O -2.17 1.78 0.25; In 2.73 0.20 0.82; O 2.52 -1.19 -0.72; O -1.72 0.18 -2.50; O -0.68 -2.80 -1.05; In -2.28 -1.66 -1.42; O -0.05 1.33 2.93; O 1.95 -0.81 2.56; O 0.64 3.34 -0.27; O -0.94 -1.49 3.00", "imaginary_wavenumber_cm⁻¹": 53}, "end": {"metals_about_the_emptied_site": "In2Zn2"}, "end_over_the_start_eV": {"r²SCAN": 0.08, "HSE06": 0.15, "DD-PBE0": 0.14, "HISS": 0.02, "HSE06, relaxed": 0.14}, "barrier_eV": {"r²SCAN": 0.48, "HSE06": 0.57, "DD-PBE0": 0.57, "HISS": 0.54, "HSE06, relaxed": 0.58}, "barrier's_range_across_methods": {"eV": 0.1, "percent_of_their_mean": 18}, "zero-point_change_eV": 0.01, "other_saddles_that_slow_it": [{"over_r²SCAN's_highest_eV": {"r²SCAN": -0.04, "HSE06": -0.05, "DD-PBE0": -0.04, "HISS": 0.0}, "imaginary_wavenumber_cm⁻¹": 53, "zero-point_change_eV": 0.0, "prefactor_THz": {"100 °C": 16.0, "250 °C": 18.0, "400 °C": 18.0}}], "rates": {"100 °C": {"prefactor_THz": 5.9, "log10_of_the_rate_per_second": {"r²SCAN": 6.3, "HSE06": 5.0, "DD-PBE0": 5.1, "HISS": 5.3, "HSE06, relaxed": 4.9}, "range_in_decades": 1.4}, "250 °C": {"prefactor_THz": 6.8, "log10_of_the_rate_per_second": {"r²SCAN": 8.2, "HSE06": 7.3, "DD-PBE0": 7.3, "HISS": 7.4, "HSE06, relaxed": 7.2}, "range_in_decades": 1.0}, "400 °C": {"prefactor_THz": 7.2, "log10_of_the_rate_per_second": {"r²SCAN": 9.2, "HSE06": 8.5, "DD-PBE0": 8.5, "HISS": 8.6, "HSE06, relaxed": 8.5}, "range_in_decades": 0.8}}, "notes": ["Its rates count the other saddle given too, while the barrier and the prefactor beside them are those of r²SCAN's highest alone. A height over it is from single points at both saddles, as the search left them, with spin tested only at a narrow gap. Relaxed HSE06 takes HSE06's."]}, {"hop": "the vacancy moves", "saddles_on_the_way": 1, "film's_change": {"furthest_move": "O by 2.15 Å", "move_over_0.5_Å": "2 O and 1 Zn", "bonds_broken": "2 In–O, 1 Ga–O and 1 Zn–O", "bonds_made": "2 Zn–O"}, "saddle": {"its_unstable_mode_moves_most": "O", "moving_O's_metals": "In at 1.99 Å (5 O), In at 2.02 Å (5 O), Zn at 2.09 Å (5 O)", "atoms_within_3.5_Å_of_the_moving_O_xyz": "O 0.00 0.00 0.00; In -1.23 0.97 1.24; In 1.92 0.06 -0.62; Zn -0.74 -1.77 -0.85; O 0.89 -1.39 -1.91; O -2.47 -1.06 0.08; O -2.25 2.10 -0.17; O 0.12 2.21 2.22; O 2.80 0.29 1.48; In -1.17 2.33 -1.92; O 1.83 -2.31 1.83", "imaginary_wavenumber_cm⁻¹": 108}, "end": {"metals_about_the_emptied_site": "In3"}, "end_over_the_start_eV": {"r²SCAN": 0.38, "HSE06": 0.39, "DD-PBE0": 0.39, "HISS": 0.38}, "barrier_eV": {"r²SCAN": 0.7, "HSE06": 0.71, "DD-PBE0": 0.71, "HISS": 0.74, "HSE06, relaxed": 0.71}, "barrier's_range_across_methods": {"eV": 0.04, "percent_of_their_mean": 5}, "zero-point_change_eV": -0.01, "rates": {"100 °C": {"prefactor_THz": 4.3, "log10_of_the_rate_per_second": {"r²SCAN": 3.2, "HSE06": 3.0, "DD-PBE0": 3.0, "HISS": 2.7, "HSE06, relaxed": 3.1}, "range_in_decades": 0.5}, "250 °C": {"prefactor_THz": 4.5, "log10_of_the_rate_per_second": {"r²SCAN": 5.9, "HSE06": 5.8, "DD-PBE0": 5.8, "HISS": 5.6, "HSE06, relaxed": 5.8}, "range_in_decades": 0.3}, "400 °C": {"prefactor_THz": 4.7, "log10_of_the_rate_per_second": {"r²SCAN": 7.4, "HSE06": 7.3, "DD-PBE0": 7.3, "HISS": 7.2, "HSE06, relaxed": 7.4}, "range_in_decades": 0.3}}, "notes": ["At the end, relaxing in HSE06 led to another structure, with a move of 0.7 Å, so that has no value."]}]}], "note_on_the_runs": "A run of rough relaxations has up to four, with the time of all and the steps of the longest.", "run_times": ["rough r²SCAN relaxations of a search, in our DFT code, 3 runs (167 atoms): 235 to 345 s each on 8 vCPUs (AMD EPYC).", "rough r²SCAN bands, with their saddles and descents, in our DFT code, 15 runs (167 atoms): 199 to 1,028 s each on 8 vCPUs (AMD EPYC).", "r²SCAN saddle search and single point, in our DFT code, 3 runs (167 atoms): 193 to 378 s each on 8 vCPUs (AMD EPYC).", "single points in HSE06, DD-PBE0, HISS, with the search for lower states, in our DFT code, 6 runs (167 atoms): 38 to 64 s each on one H200.", "HSE06 saddle search and single point, in our DFT code, 3 runs (167 atoms): 36 to 44 s each on one H200.", "r²SCAN relaxation and single point, in our DFT code, 3 runs (167 atoms): 235 to 312 s each on 8 vCPUs (AMD EPYC).", "HSE06 relaxation and single point, in our DFT code, 3 runs (167 atoms): 22 to 25 s each on one H200.", "the whole cell's rough r²SCAN force constants, by finite differences, in our DFT code, 4 runs (167 atoms): 163 to 172 s each on one H200.", "the whole cell's rough r²SCAN force constants, by finite differences, in our DFT code (167 atoms): 198 s on one H100.", "single points in r²SCAN, HSE06, DD-PBE0, HISS, with the search for lower states, in our DFT code, 2 runs (167 atoms): 41 to 45 s each on one H100."]}